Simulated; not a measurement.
{"formula": "Ra3SrS4", "space_group": "Cmmm", "property": "orbital make-up of the electronic states", "method": {"name": "r²SCAN+rVV10, with Löwdin's projections of the states", "program": "our DFT code", "known_error": "In our tests on 61 crystals, our DFT code and VASP agreed within 0.05 eV on a centre and 1 point on a share nine times in ten, but another choice of orbitals often changes a share by 10 to 60% of itself, and typically moves a centre by 0.1 eV, or by 0.3 for an early metal's d and 0.7 for a metal's p."}, "notes": ["Our DFT code projects the states on free atoms' orbitals, made orthogonal by Löwdin's method, and our own script averages over energy, so counts and shares are approximate.", "A shell's centre is the mean energy of the middle 80% of its filled states, over all its element's atoms, and its marks are the means around their 10% and 90% points. Its count includes its share of the bonds, so a formally empty shell has one too.", "Energies are from the valence-band top, and states are counted down to −17 eV. A shell may have gaps between its marks, so its centre is a mean and needn't be a level. Weight in a distant band can pull a mark far out, and the centre too.", "The shares of the highest filled and the lowest empty state are means over any states that are degenerate with them. Those within 0.3 eV can differ, since a flatter band nearby can outweigh that state.", "The rest of the states lies in shells that aren't named, such as most elements' outer s, or in no orbital, as between the atoms. Most metals' empty p shells aren't projected on, so their neighbours' counts and shares take in part of that weight.", "The empty d shells of Ra and Sr are projected on for the shares, and not for the counts.", "The d shells of Ra and Sr are wide enough to take in part of the neighbours' states, so their weight in the filled states can be too high.", "The values leave out spin–orbit coupling.", "The remaining notes are on the crystal's structure and ground state.", "Nearly all the compounds of Ra from which the hull is built are copies of like elements' compounds, so a missing competing phase is likelier than usual.", "The gap in r²SCAN+rVV10 is typically 20 to 30% too narrow, by our tests.", "With spin–orbit coupling a gap in r²SCAN+rVV10 is usually too narrow, so it needn't be nearer the real one than the gap without."], "values": {"filled_shells": {"S 3p": {"electrons_per_atom": 5.5, "centre_eV": -0.82, "lower_mark_eV": -1.6, "upper_mark_eV": -0.3}}, "shares_within_0.3_eV_of_the_valence_band_top_percent": {"S 3p": 86, "Ra 6d": 6, "Sr 4d": 2, "the rest": 6}, "shares_within_0.3_eV_of_the_conduction_band_bottom_percent": {"Ra 6d": 78, "Sr 4d": 18, "S 3p": 2, "the rest": 2}, "shares_of_the_highest_filled_state_percent": {"S 3p": 93, "the rest": 7}, "shares_of_the_lowest_empty_state_percent": {"Ra 6d": 81, "Sr 4d": 17, "S 3p": 1, "the rest": 2}}, "structure": {"cell": {"a": 9.138, "b": 12.9, "c": 4.559}, "sites": [["Ra", "2a", 0, 0, 0], ["Ra", "4f", 0.25, 0.25, 0.5], ["Sr", "2b", 0.5, 0, 0], ["S", "4h", 0.2636, 0, 0.5], ["S", "4i", 0, 0.2578, 0]], "relaxed_in": "r²SCAN+rVV10", "starting_structure": "a guess, made by putting other elements into another crystal's structure, with its cell estimated from like compounds, by learned potentials and a fit to DFT's volumes"}, "ground_state": {"method": "r²SCAN+rVV10", "program": "our DFT code", "energy_above_hull_meV_per_atom": 33, "magnetic_order": "none"}, "run_times": {"this_property": ["Our DFT code, r²SCAN+rVV10 single point with density of states, 2 runs (8 atoms, 96 k-points, 768-point k-mesh for the density of states): 29 to 31 s each on 16 vCPUs (Intel Xeon).", "Of these, the runs added for the analysis of the shells (methods run: r²SCAN+rVV10) used 7.7 vCPU-minutes.", "Of these, the runs added for the analysis of the band edges (methods run: r²SCAN+rVV10) used 8.3 vCPU-minutes.", "A calculation may also rest on runs that weren't added for it."]}}